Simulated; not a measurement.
{"material": "P6₃/mmc Zr(0001) on P-42₁m AgYTe₂(100)", "family": "metals on semiconductors and insulators", "design": {"substrate": "AgYTe2", "film": "Zr", "fit": 1}, "method": "One abrupt interface between two stoichiometric slabs in vacuum, at 0 K, with the film strained to the substrate. Indices are on the axes of each space group's standard setting. Each crystal was relaxed beforehand in r²SCAN+rVV10 in VASP. The learned potential PET-MAD ranked its faces and endings, and with D3 chose the arrangement, and but for magnetic metals and some other magnets set the film's thinning and inner displacements and each slab's far face, which DFT holds as they are. r²SCAN+rVV10 in our DFT code (PAW, 480 eV, dipole correction) relaxed up to 6 Å on each side of the interface, and the same atoms of each slab alone, for up to three pairs of endings. The values are those of the pair with the highest work of separation less the cost of its two cuts, which is the potential's less what the bare slabs gain in DFT. Band edges are those of the unstrained bulk crystals in HSE06, plus any spin–orbit shift from r²SCAN in VASP, lined up by the atoms' potentials in each slab's middle, and followed to the interface along any field there.", "check_against_measurements": {"summary": "The barriers were compared with published measurements on 249 pairs, whatever face was measured and with a pair's two barriers related by its measured gap, and were 0.45 eV off for electrons and 0.53 for holes (root mean square), with the largest misses on wide gaps. Their differences between two substrates under one metal beat predicting none, though for electrons only narrowly without the gaps of over 5 eV, but those between two metals on one substrate didn't: they were 0.44 eV off against 0.38, though 70% of those measured at 0.2 eV or more had the right sign. The works were compared with those of 62 pairs, mostly from liquid drops on ceramics or glass and then raised by 28% (the median by which the solid metals' calculated surface energies exceed their liquids' measured surface tensions), and were 0.76 J/m² too high on average, most of all on nitrides, SiC and diamond, and their differences were worse than predicting none (1.04 against 0.54 J/m²). The dipole is unchecked. Where two metals' barriers were calculated to differ by 0.65 eV or more, the measured difference was typically a third of that, so a ranking of metals is the calculation's, and may not hold in real contacts. The 25 electron barriers that were calculated at 0.6 eV or less, with 1.5 eV or more for holes, were 0.5 eV too low on average. About a fifth of the library was added after this comparison: most of its magnets, ordered alloys and semimetals, every crystal of over 24 atoms, and those with Pr, Nd or a noble gas. Eleven electron barriers with those metals, seven of them Cr's, were then 0.77 eV off, or 0.43 without Cr on BN, which was 2.2 eV too low. Three more were stopped unfinished.", "properties": {"electron barrier": {"bar": "missed, with an error in a change of substrate of 0.63 eV, against a bar of 0.40 and 1.31 for predicting no change", "least_change_taken_as_resolved": "0.65 eV"}, "hole barrier": {"bar": "missed, with an error in a change of substrate of 0.80 eV, against a bar of 0.40 and 1.71 for predicting no change", "least_change_taken_as_resolved": "0.8 eV"}}, "failed": {"a barrier's change between two metals on one substrate": "an error of 0.44 eV, against a bar of 0.40 and 0.38 for predicting no change", "work of separation": "an error in a change of 1.04 J/m², against a bar of 0.45 and 0.54 for predicting no change"}}, "known_limit": "Against measurements of liquid metals on crystals with a gap, this method's works of separation did worse than predicting no change. They are those of ideal, clean faces, and can be many times the measured ones, above all on diamond, SiC and nitrides.", "warnings": ["Nothing tests how far the two crystals would react in time, or whether this interface could be grown. Other faces, endings or oxygen contents can give very different values."], "caution": "Some of these results are doubtful; see the notes after them.", "substrate": {"formula": "AgYTe2", "space_group": "P-42_1m", "lattice_lengths_A": [7.124, 7.124, 4.634], "face": "(100)", "cells_in_the_ending": 1, "outer_planes_before_relaxing": "Te, AgY at 1.4 Å, Te at 2.9 Å", "on_the_relaxed_bare_face": "each element's outermost atom lies at a depth of 0.0 Å for Te, 1.6 Å for Y and 2.1 Å for Ag", "hse06_gap_eV": 1.44, "r2scan_rvv10_gap_without_spin_orbit_coupling_eV": 1.08, "spin_orbit_coupling_included": true, "bare_ionisation_energy_eV": 5.84, "bare_electron_affinity_eV": 4.41}, "film": {"formula": "Zr", "space_group": "P6_3/mmc", "lattice_lengths_A": [3.236, 3.236, 5.14], "face": "(0001)", "cells_in_the_ending": 1, "outer_planes_before_relaxing": "Zr, Zr at 2.6 Å", "note": "The lattice lengths are the unstrained crystal's, and the bare levels the strained film's.", "bare_work_function_eV": 4.39}, "fit": "11 cells of Zr(0001) on 3 of AgYTe₂(100), with [5-4-10] along [01-1], in 99.0 Å² and 139 atoms; the film is strained by +1.0% and −1.8% in the plane and +0.2% along its normal", "values": {"electron_barrier_eV": 0.92, "hole_barrier_eV": 0.51, "work_of_separation_J_per_m2": 2.01, "shortest_distance_across_A": 2.85, "interface_dipole_eV": -0.94}, "standard_errors": {}, "definitions": {"electron_barrier_eV": "The substrate's conduction edge less the Fermi level.", "hole_barrier_eV": "The Fermi level less the substrate's valence edge.", "work_of_separation_J_per_m2": "The energy to part the interface into two relaxed slabs, with the film still strained.", "shortest_distance_across_A": "The shortest distance between an atom of the substrate and one of the film.", "interface_dipole_eV": "How far joining raises the film's levels against the substrate's, from where a common vacuum level puts them."}, "search": ["the learned potential PET-MAD, with D3's dispersion, relaxed 32 placings, and has a work of separation of 2.07 J/m² for this one", "AgYTe₂ ends, before relaxing and in one cell of its face, in Te, AgY at 1.4 Å, Te at 2.9 Å", "Zr ends, before relaxing and in one cell of its face, in Zr, Zr at 2.6 Å"], "other_endings": [], "bonding": "shortest distance across 2.85 Å (Zr–Te, the film's atom first); contacts within 1.17 times their covalent radii and 0.7 Å of both atoms' shortest: Zr–Te 11.1 per nm² at 2.85–3.50 Å, Zr–Ag 9.1 per nm² at 2.88–3.25 Å, Zr–Y 3.0 per nm² at 3.49–3.61 Å", "structure": {"cell_A": [[4.634, 7.124, 0.0], [-9.267, 7.124, 0.0], [0.0, 0.0, 50.4]], "symbols": "Te Ag Y Te Te Ag Y Te Te Ag Y Te Te Ag Y Te Te Ag Y Te Te Ag Y Te Te Ag Y Te Te Ag Y Te Te Ag Y Te Te Ag Y Te Te Ag Y Te Te Ag Y Te Te Ag Y Te Te Ag Y Te Te Ag Y Te Te Ag Y Te Te Ag Y Te Te Ag Y Te Te Ag Y Te Te Ag Y Te Te Ag Y Te Zr Zr Zr Zr Zr Zr Zr Zr Zr Zr Zr Zr Zr Zr Zr Zr Zr Zr Zr Zr Zr Zr Zr Zr Zr Zr Zr Zr Zr Zr Zr Zr Zr Zr Zr Zr Zr Zr Zr Zr Zr Zr Zr Zr Zr Zr Zr Zr Zr Zr Zr Zr Zr Zr Zr", "substrate_atoms": 84, "positions_from_the_learned_potential_A": [[-1.11, 9.46, 7.03], [-5.47, 7.78, 9.14], [-3.44, 10.5, 8.62], [-5.76, 5.1, 9.96], [-3.34, 8.65, 10.92], [-4.68, 10.79, 12.28], [-0.97, 7.07, 12.28], [-3.31, 12.81, 13.7], [-1.32, 9.24, 14.38], [-4.63, 7.12, 15.82], [-3.7, 10.69, 15.82], [-5.96, 5.0, 17.27], [-3.31, 8.57, 17.94], [-4.63, 10.69, 19.39], [-0.94, 7.12, 19.39], [-3.31, 12.81, 20.83], [-1.32, 9.24, 21.51], [-4.63, 7.12, 22.95], [-3.7, 10.69, 22.95], [-5.96, 5.0, 24.39], [-3.31, 8.57, 25.07], [-4.58, 10.66, 26.52], [-0.98, 7.1, 26.5], [-3.38, 12.82, 27.89], [-1.2, 9.42, 28.44], [-1.33, 8.49, 31.02], [-3.51, 10.7, 30.01], [-5.86, 5.5, 31.02], [-5.75, 9.46, 7.03], [-0.83, 0.66, 9.14], [1.19, 3.38, 8.62], [-5.76, 12.23, 9.96], [-7.97, 8.65, 10.92], [-0.04, 3.66, 12.28], [-5.61, 7.07, 12.28], [1.32, 5.68, 13.7], [-5.96, 9.24, 14.38], [0.0, 0.0, 15.82], [0.94, 3.56, 15.82], [-5.96, 12.13, 17.27], [-7.94, 8.57, 17.94], [-0.0, 3.56, 19.39], [-5.57, 7.12, 19.39], [1.32, 5.68, 20.83], [-5.96, 9.24, 21.51], [0.0, 0.0, 22.95], [0.94, 3.56, 22.95], [-5.96, 12.13, 24.39], [-7.94, 8.57, 25.07], [0.09, 3.59, 26.48], [-5.59, 7.09, 26.54], [1.31, 5.73, 27.91], [-5.74, 9.02, 28.96], [0.5, 0.92, 30.87], [1.3, 3.65, 30.06], [3.56, 5.6, 31.04], [-1.11, 2.34, 7.03], [-0.83, 7.78, 9.14], [-3.44, 3.38, 8.62], [-1.12, 5.1, 9.96], [1.3, 8.65, 10.92], [-4.68, 3.66, 12.28], [3.66, 7.07, 12.28], [-3.31, 5.68, 13.7], [-1.32, 2.12, 14.38], [-0.0, 7.12, 15.82], [-3.7, 3.56, 15.82], [-1.32, 5.0, 17.27], [1.32, 8.57, 17.94], [-0.0, 10.69, 19.39], [3.7, 7.12, 19.39], [-3.31, 5.68, 20.83], [-1.32, 2.12, 21.51], [-0.0, 7.12, 22.95], [-3.7, 3.56, 22.95], [-1.32, 5.0, 24.39], [1.32, 8.57, 25.07], [-4.42, 3.7, 26.35], [3.66, 7.14, 26.5], [-3.3, 5.71, 27.93], [-1.12, 2.13, 28.76], [1.63, 7.81, 30.84], [-3.56, 3.61, 30.09], [-1.08, 5.47, 30.97], [0.54, 8.8, 43.37], [-2.2, 1.88, 40.94], [0.56, 8.82, 38.33], [-2.22, 1.94, 35.79], [0.57, 8.94, 33.29], [-4.51, 4.91, 43.37], [-2.62, 5.12, 40.94], [-4.5, 4.93, 38.33], [-2.56, 5.11, 35.81], [-4.37, 4.89, 33.4], [-1.98, 6.86, 43.37], [-0.1, 7.07, 40.94], [-1.97, 6.87, 38.33], [-0.04, 7.04, 35.7], [-2.05, 6.91, 33.31], [-7.46, 6.21, 43.37], [-5.57, 6.42, 40.94], [-7.44, 6.23, 38.33], [-5.6, 6.49, 35.59], [-7.71, 6.22, 33.1], [-4.93, 8.15, 43.37], [-3.04, 8.36, 40.94], [-4.92, 8.17, 38.33], [-3.13, 8.4, 35.67], [-4.92, 8.09, 32.66], [-2.4, 10.1, 43.37], [-0.52, 10.3, 40.94], [-2.39, 10.11, 38.33], [-0.56, 10.27, 35.82], [-2.37, 10.21, 33.21], [3.49, 7.5, 43.37], [-8.52, 7.71, 40.94], [3.51, 7.52, 38.33], [-8.57, 7.71, 35.78], [3.41, 7.62, 33.27], [1.39, 2.32, 43.37], [-5.99, 9.66, 40.94], [1.4, 2.34, 38.33], [-5.95, 9.58, 35.81], [-7.78, 9.36, 33.34], [-5.35, 11.39, 43.37], [-3.47, 11.6, 40.94], [-5.34, 11.41, 38.33], [-3.42, 11.64, 35.78], [-5.27, 11.1, 33.33], [-1.56, 3.62, 43.37], [0.32, 3.83, 40.94], [-1.55, 3.64, 38.33], [0.37, 3.84, 35.73], [-1.48, 3.61, 33.21], [0.97, 5.56, 43.37], [2.85, 5.77, 40.94], [0.98, 5.58, 38.33], [2.87, 5.73, 35.7], [1.08, 5.53, 33.07]], "relaxed_positions_A": [[-1.11, 9.46, 7.03], [-5.47, 7.78, 9.14], [-3.44, 10.5, 8.62], [-5.76, 5.1, 9.96], [-3.34, 8.65, 10.92], [-4.68, 10.79, 12.28], [-0.97, 7.07, 12.28], [-3.31, 12.81, 13.7], [-1.32, 9.24, 14.38], [-4.63, 7.12, 15.82], [-3.7, 10.69, 15.82], [-5.96, 5.0, 17.27], [-3.31, 8.57, 17.94], [-4.63, 10.69, 19.39], [-0.94, 7.12, 19.39], [-3.31, 12.81, 20.83], [-1.32, 9.24, 21.51], [-4.63, 7.12, 22.95], [-3.7, 10.69, 22.95], [-5.96, 5.0, 24.39], [-3.31, 8.57, 25.07], [-4.62, 10.6, 26.58], [-0.96, 7.09, 26.5], [-3.38, 12.79, 27.87], [-1.16, 9.4, 28.48], [-1.31, 8.47, 31.07], [-3.47, 10.7, 30.02], [-5.88, 5.5, 31.07], [-5.75, 9.46, 7.03], [-0.83, 0.66, 9.14], [1.19, 3.38, 8.62], [-5.76, 12.23, 9.96], [-7.97, 8.65, 10.92], [-0.04, 3.66, 12.28], [-5.61, 7.07, 12.28], [1.32, 5.68, 13.7], [-5.96, 9.24, 14.38], [0.0, 0.0, 15.82], [0.94, 3.56, 15.82], [-5.96, 12.13, 17.27], [-7.94, 8.57, 17.94], [0.0, 3.56, 19.39], [-5.57, 7.12, 19.39], [1.32, 5.68, 20.83], [-5.96, 9.24, 21.51], [0.0, 0.0, 22.95], [0.94, 3.56, 22.95], [-5.96, 12.13, 24.39], [-7.94, 8.57, 25.07], [0.07, 3.58, 26.49], [-5.6, 7.09, 26.54], [1.32, 5.71, 27.91], [-5.73, 9.0, 29.01], [0.58, 0.9, 30.92], [1.29, 3.65, 30.08], [3.58, 5.61, 31.07], [-1.11, 2.34, 7.03], [-0.83, 7.78, 9.14], [-3.44, 3.38, 8.62], [-1.12, 5.1, 9.96], [1.3, 8.65, 10.92], [-4.68, 3.66, 12.28], [3.66, 7.07, 12.28], [-3.31, 5.68, 13.7], [-1.32, 2.12, 14.38], [0.0, 7.12, 15.82], [-3.7, 3.56, 15.82], [-1.32, 5.0, 17.27], [1.32, 8.57, 17.94], [0.0, 10.69, 19.39], [3.7, 7.12, 19.39], [-3.31, 5.68, 20.83], [-1.32, 2.12, 21.51], [0.0, 7.12, 22.95], [-3.7, 3.56, 22.95], [-1.32, 5.0, 24.39], [1.32, 8.57, 25.07], [-4.41, 3.71, 26.36], [3.66, 7.13, 26.5], [-3.31, 5.72, 27.95], [-1.11, 2.1, 28.77], [1.67, 7.84, 30.83], [-3.55, 3.62, 30.11], [-1.09, 5.46, 31.0], [0.51, 8.81, 43.41], [-2.23, 1.89, 40.98], [0.53, 8.83, 38.37], [-2.22, 1.95, 35.82], [0.55, 8.93, 33.34], [-4.54, 4.92, 43.41], [-2.66, 5.13, 40.98], [-4.53, 4.94, 38.37], [-2.59, 5.12, 35.87], [-4.37, 4.88, 33.43], [-2.01, 6.87, 43.41], [-0.13, 7.08, 40.98], [-2.0, 6.88, 38.37], [-0.04, 7.04, 35.69], [-2.07, 6.9, 33.36], [-7.49, 6.22, 43.41], [-5.6, 6.43, 40.98], [-7.48, 6.24, 38.37], [-5.6, 6.52, 35.58], [-7.7, 6.28, 33.2], [-4.96, 8.16, 43.41], [-3.08, 8.37, 40.98], [-4.95, 8.18, 38.37], [-3.12, 8.4, 35.69], [-4.95, 8.07, 32.67], [-2.44, 10.11, 43.41], [-0.55, 10.31, 40.98], [-2.42, 10.12, 38.37], [-0.57, 10.27, 35.86], [-2.4, 10.19, 33.3], [3.46, 7.51, 43.41], [-8.55, 7.72, 40.98], [3.48, 7.53, 38.37], [-8.57, 7.72, 35.81], [3.41, 7.64, 33.29], [1.36, 2.33, 43.41], [-6.03, 9.67, 40.98], [1.37, 2.35, 38.37], [-5.92, 9.57, 35.83], [-7.78, 9.4, 33.42], [-5.38, 11.4, 43.41], [-3.5, 11.61, 40.98], [-5.37, 11.42, 38.37], [-3.41, 11.68, 35.82], [-5.29, 11.12, 33.39], [-1.59, 3.63, 43.41], [0.29, 3.84, 40.98], [-1.58, 3.65, 38.37], [0.35, 3.88, 35.73], [-1.51, 3.63, 33.27], [0.93, 5.57, 43.41], [2.82, 5.78, 40.98], [0.95, 5.59, 38.37], [2.84, 5.73, 35.67], [1.09, 5.56, 33.07]], "largest_force_eV_per_A": 0.023}, "notes_on_the_results": {"warnings": ["The joined cell has rearranged, moving an atom of Ag in AgYTe₂ by 3.7 Å, and another search could end elsewhere."]}, "run_times": ["structure search with the learned potential PET-MAD and D3 (139 atoms): 339 s on 16 vCPUs (AMD EPYC).", "r²SCAN+rVV10 potentials and edges of a bulk crystal in our DFT code (8 atoms): 6 s on 16 vCPUs (AMD EPYC).", "HSE06 band edges of a bulk crystal in our DFT code (8 atoms): 19 s on 16 vCPUs (AMD EPYC).", "r²SCAN+rVV10 relaxation of a slab in our DFT code, 3 runs (55 to 139 atoms): 45 to 588 s each on 16 vCPUs (AMD EPYC).", "r²SCAN+rVV10 single point of a slab in our DFT code (139 atoms): 449 s on 60 vCPUs (Intel Xeon).", "r²SCAN+rVV10 single point of a slab in our DFT code, 2 runs (55 to 84 atoms): 68 to 109 s each on 16 vCPUs (AMD EPYC)."]}